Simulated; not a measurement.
{"formula": "Sr2PtSn3", "space_group": "Fmmm", "property": "orbital make-up of the electronic states", "method": {"name": "r²SCAN, with Löwdin's projections of the states", "program": "our DFT code", "known_error": "In our tests on 61 crystals, our DFT code and VASP agreed within 0.05 eV on a centre and 1 point on a share nine times in ten, but another choice of orbitals often changes a share by 10 to 60% of itself, and typically moves a centre by 0.1 eV, or by 0.3 for an early metal's d and 0.7 for a metal's p."}, "notes": ["Our DFT code projects the states on free atoms' orbitals, made orthogonal by Löwdin's method, and our own script averages over energy, so counts and shares are approximate.", "A shell's centre is the mean energy of the middle 80% of its filled states, over all its element's atoms, and its marks are the means around their 10% and 90% points. Its count includes its share of the bonds, so a formally empty shell has one too.", "Energies are from the Fermi level, and states are counted down to −12 eV, or −17 for Sn 5s and Sn 5p. A shell may have gaps between its marks, so its centre is a mean and needn't be a level. Weight in a distant band can pull a mark far out, and the centre too.", "Densities of states are of both spins, and are converged to about 5%, except beside narrow peaks and in dips. Those at the Fermi level are averaged over about 0.1 eV, so beside a steep edge they take in its tail.", "The rest of the states lies in shells that aren't named, such as most elements' outer s, or in no orbital, as between the atoms. Most metals' empty p shells aren't projected on, so their neighbours' counts and shares take in part of that weight.", "The empty d shell of Sr is projected on for the shares, and not for the counts.", "The d shell of Sr is wide enough to take in part of the neighbours' states, so its weight at the Fermi level can be too high.", "These states are calculated without spin–orbit coupling, which would split Pt 5d and Sn 5p."], "values": {"filled_shells": {"Pt 5d": {"electrons_per_atom": 9.3, "centre_eV": -2.88, "lower_mark_eV": -4.1, "upper_mark_eV": -1.6}, "Sn 5s": {"electrons_per_atom": 1.5, "centre_eV": -7.53, "lower_mark_eV": -9.5, "upper_mark_eV": -2.8}, "Sn 5p": {"electrons_per_atom": 3.2, "centre_eV": -2.44, "lower_mark_eV": -5.9, "upper_mark_eV": -0.5}}, "states_at_the_fermi_level_per_eV_per_atom": 0.4, "mean_states_per_eV_per_atom_in_ranges_from_the_fermi_level": {"−1.5 to 0 eV": 0.58, "−0.3 to 0 eV": 0.47, "0 to 0.3 eV": 0.37, "0 to 1.5 eV": 0.32}, "shares_at_the_fermi_level_percent": {"Sn 5p": 52, "Sr 4d": 29, "Pt 5d": 11, "Sn 5s": 1, "the rest": 6}, "states_at_the_fermi_level_per_eV_per_atom_of_its_element": {"Sr 4d": 0.34, "Pt 5d": 0.27, "Sn 5s": 0.011, "Sn 5p": 0.42}}, "structure": {"cell": {"a": 9.388, "b": 9.448, "c": 16.224}, "sites": [["Sr", "8f", 0.25, 0.25, 0.25], ["Sr", "8h", 0, 0.2443, 0], ["Pt", "8i", 0, 0, 0.1658], ["Sn", "8i", 0, 0, 0.3255], ["Sn", "16n", 0.241, 0, 0.087]], "relaxed_in": "r²SCAN", "starting_structure": "a guess, made by putting other elements into a known structure and scaling its cell"}, "ground_state": {"method": "r²SCAN", "program": "our DFT code", "energy_above_hull_meV_per_atom": 53, "magnetic_order": "none"}, "notes_on_the_results": {"notes": ["Within 1.5 eV of the Fermi level the density of states, per eV and atom and averaged over about 0.1 eV, is highest (0.90) at −1.15 eV. It stays above half of that from −2.03 to −0.93 eV, which reaches beyond those 1.5 eV. Within 1.5 eV of the Fermi level it is lowest (0.18) at +0.60 eV."]}, "run_times": {"this_property": ["Our DFT code, r²SCAN single point with density of states, 2 runs (12 atoms, 6×6×6 k-mesh, 11×11×11 k-mesh for the density of states): 36 to 68 s each on 16 vCPUs.", "Of these, the runs added for the analysis of the shells (methods run: r²SCAN) used 18 vCPU-minutes.", "Of these, the runs added for the analysis of the Fermi level (methods run: r²SCAN) used 9.6 vCPU-minutes.", "A calculation may also rest on runs that weren't added for it."]}}